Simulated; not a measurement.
{"film": "amorphous Ga–Zn oxide (Ga:Zn = 5:1)", "defect": "one added F", "series": "Added F atoms in amorphous Ga–Zn oxide (Ga:Zn = 5:1), from site to site", "method": "Plane-wave PAW DFT in our DFT code, at the one k-point (¼, ¼, ¼) and at the film's own fixed lattice. r²SCAN found the structures, with the middle of a smooth cutoff at 330 eV in the searches and then at 540 eV. HSE06, DD-PBE0 and HISS are single points at those structures, at 510 eV. DD-PBE0 has 1/ε∞ = 0.309 of exact exchange, by the film's calculated ε∞, and HISS is a double range-separated hybrid. An even number of electrons was relaxed without spin, and then tested for a lower magnetic state in r²SCAN, but not in the hybrids. \"HSE06, relaxed\" is no single point, but has each structure converged again in HSE06. At each charge DFT relaxed starting structures about the site. Where a first round of those gave a form of the wanted sort, with an even number of electrons, a learned potential proposed more. The lowest form of that sort was taken, which needn't be the lowest in the cell. Where hops were searched, it then settled, step by step, into any lower minimum that it reaches with its charge kept, either over less than 0.2 eV or, if that minimum is no hop away, by a way no higher than its lowest hop. The film wasn't annealed about it. Only the ion F⁻ was searched, between the film's atoms or in the place of an O that it pushes out. The first starts lay within about 3.5 Å of the chosen O, and were followed wherever they relaxed to. A hop moves the defect by over 1.5 Å, or changes which anions are bonded to each other. It keeps its charge all the way, and in r²SCAN has a barrier back of at least 0.15 eV. Ways on which the charge leaves for a band weren't aimed at, and don't count. A move of under 2.5 Å counts only if the ion both loses a metal and gains one. Changing places with an O was hardly searched. A hop may only cross the void that it's in, and leaving that can take several times as much, so the lowest doesn't show how mobile it is. A hop's barrier is r²SCAN's highest saddle over the start, with no zero-point energy or correction for images. Where it has several, those within 0.1 eV of that one were tested too, and some lower ones, as where its prefactor is large. Its rate adds the waiting time over any of them that lengthens the wait by a quarter or more in some method. An untested one may still be the slowest. A rate is along that one way, and counts no time in any minimum but the start. A hop's end may fall further. A single hop may be undone, so these aren't the activation energies of diffusion. Climbing-image nudged elastic bands (NEBs) ran towards the likeliest neighbouring minima. A saddle was sought at each hump, and any that converged was relaxed down both sides, until saddles, or NEBs with no hump, joined the two ends, or a few rounds had run. The lowest hops found are given, with each sort of end in turn. Rates are from harmonic transition-state theory with quantum modes and no thermal expansion, times Skodje and Truhlar's tunnelling factor for a parabolic barrier. A prefactor is one saddle's rate divided by exp(−barrier/kT), so it includes the zero-point energy, which the barrier leaves out. Every method's rate has r²SCAN's prefactor, in which any other mode within 15 cm⁻¹ of zero counts as 15. The modes are the whole cell's, at the lower cutoff. Structures and charges are r²SCAN's. A way that was still unjoined after a few rounds of NEBs was dropped, unless those put it under every joined hop, in which case more were run. In, Ga and Zn count as bonded to O, F or N within 2.65, 2.35 and 2.5 Å, and to Cl within 0.35 more. Two anions are bonded within 2.1 Å, or 2.3 with Cl. A metal's count of O leaves out an added O₂. Its bond to O is broken or made if it passes that length by 0.15 Å on both sides.", "film's_making": "The film is modelled by 8 cubic, periodic and stoichiometric cells of 174 atoms, with no surface and no hydrogen of their own. A learned potential cooled each from a melt, at 10 K/ps from 1,900 to 700 K, at no pressure. r²SCAN relaxed the cells to zero pressure, though a cube keeps a shear stress of about 1 GPa, and aged them: it put a vacancy (neutral, and +2) or a proton at each O, or a hydride beside each metal atom, relaxed, undid that and relaxed again, and kept any form that was over 0.04 eV lower with no O–O or metal–metal bond. A wider search can still find lower ones. A sputtered or ALD film isn't made so, and its structure may differ.", "known_errors": "At 14 sites of seven such defects in two compositions, r²SCAN's search was repeated with about twice the starts and paths. Two, of F and Cl in an O's place, found lower starts and hadn't ended. Of the others' 14 lowest barriers, eight stayed within 0.05 eV, and six fell, by 3 to 23%, so a lower hop is often missed. Converged again in cells four times as large, in r²SCAN at the lower cutoff, 13 barriers moved by 0.06 eV (root mean square; 4% of their mean), and one of them by about 20%. Another, which moves 26 atoms, didn't converge there. At the same structures, 94 r²SCAN barriers, none of them O₂'s, differed in VASP by 0.05 eV (root mean square; 4% of their mean), and the oxide ion's by 9%. Against the RPA at the same structures, 131 barriers of F, Cl, N₂ and the oxide ion differed by 8% in r²SCAN, 4% in HSE06, 5% in DD-PBE0 and 14% in HISS (root mean squares, over their mean of 1.3 eV). These defects' prefactors weren't tested, and nor was the harmonic approximation.", "lab_check": "We know of no measured barrier or rate that is surely this defect's, so these values are unchecked.", "cell": {"atoms": "Ga60 Zn12 O102", "side_Å": 12.89, "film's_density_g/cm³": 5.2}, "site": "cell 2, site 161, an O that was chosen at random, apart from its cell's others", "charges": [{"charge": "−1", "start": {"it_is": "a fluoride ion", "its_anions": [{"atom": "F", "its_metals_(and_how_many_O_each_has)": "Ga at 1.96 Å (4 O), Ga at 2.03 Å (5 O)", "Bader_charge_e": -0.8}]}, "search": "42 relaxations at neighbouring places, 28 NEBs and 33 saddles, some of which may be the same", "hops": [{"hop": "F moves to another place", "its_move_Å": 3.11, "its_metals": {"kept": "none", "lost": "Ga2", "gained": "Ga2"}, "saddles_on_the_way": 2, "film's_change": {"furthest_move": "F by 3.11 Å", "move_over_0.5_Å": "1 F, 7 O and 2 Ga", "bonds_broken": "4 Ga–O", "bonds_made": "3 Ga–O and 1 Zn–O"}, "saddle": {"its_unstable_mode_moves_most": "F", "its_anions": [{"atom": "F", "its_metals_(and_how_many_O_each_has)": "Ga at 1.99 Å (4 O), Ga at 2.03 Å (5 O), Ga at 2.29 Å (4 O)", "Bader_charge_e": -0.81}], "atoms_within_3.5_Å_of_the_moving_F_xyz": "F 0.00 0.00 0.00; Ga -0.93 -0.95 -1.48; Ga 1.96 -0.55 -0.12; Ga 0.65 1.87 1.16; O 0.87 -1.65 -1.35; O -2.23 0.38 -0.80; Ga -2.04 0.74 1.04; O -0.58 0.80 2.20; O 2.15 1.31 0.26; O 1.81 -0.56 2.03; O -0.65 2.84 0.31; Ga 0.28 -0.63 3.01; O -0.75 -0.28 -3.26; O -1.93 -2.54 -1.12; O -0.75 -2.11 2.56", "imaginary_wavenumber_cm⁻¹": 60}, "end": {"it_is": "a fluoride ion", "its_anions": [{"atom": "F", "its_metals_(and_how_many_O_each_has)": "Ga at 1.97 Å (4 O), Ga at 2.03 Å (4 O)", "Bader_charge_e": -0.8}]}, "end_over_the_start_eV": {"r²SCAN": 0.3, "HSE06": 0.27, "DD-PBE0": 0.28, "HISS": 0.29, "HSE06, relaxed": 0.27}, "barrier_eV": {"r²SCAN": 0.51, "HSE06": 0.53, "DD-PBE0": 0.56, "HISS": 0.61, "HSE06, relaxed": 0.53}, "barrier's_range_across_methods": {"eV": 0.1, "percent_of_their_mean": 18}, "zero-point_change_eV": -0.02, "rates": {"100 °C": {"prefactor_THz": 12.0, "log10_of_the_rate_per_second": {"r²SCAN": 6.2, "HSE06": 5.9, "DD-PBE0": 5.6, "HISS": 4.8, "HSE06, relaxed": 6.0}, "range_in_decades": 1.3}, "250 °C": {"prefactor_THz": 11.0, "log10_of_the_rate_per_second": {"r²SCAN": 8.1, "HSE06": 8.0, "DD-PBE0": 7.7, "HISS": 7.2, "HSE06, relaxed": 8.0}, "range_in_decades": 0.9}, "400 °C": {"prefactor_THz": 11.0, "log10_of_the_rate_per_second": {"r²SCAN": 9.2, "HSE06": 9.1, "DD-PBE0": 8.9, "HISS": 8.5, "HSE06, relaxed": 9.1}, "range_in_decades": 0.7}}}, {"hop": "F moves to another place", "its_move_Å": 3.41, "its_metals": {"kept": "none", "lost": "Ga2", "gained": "Ga2Zn"}, "saddles_on_the_way": 2, "film's_change": {"furthest_move": "F by 3.41 Å", "move_over_0.5_Å": "1 F and 6 O", "bonds_broken": "3 Ga–O", "bonds_made": "2 Ga–O and 1 Zn–O"}, "saddle": {"its_unstable_mode_moves_most": "F", "its_anions": [{"atom": "F", "its_metals_(and_how_many_O_each_has)": "Ga at 1.85 Å (4 O), Ga at 2.34 Å (5 O)", "Bader_charge_e": -0.81}], "atoms_within_3.5_Å_of_the_moving_F_xyz": "F 0.00 0.00 0.00; Ga 0.17 0.35 -1.81; Ga -0.07 -0.59 2.27; Ga -1.87 1.48 0.58; O -1.20 1.84 -1.16; O 1.35 0.75 2.01; O 1.08 -1.35 -1.91; O -1.71 0.24 1.93; O 1.19 -1.85 1.82; Ga 1.08 2.39 1.30; O -1.24 -0.47 -2.65; O -0.72 2.82 1.57; Zn 2.82 -0.58 1.69; O 1.21 3.13 -0.42; O 1.31 1.40 -2.87", "imaginary_wavenumber_cm⁻¹": 64}, "end": {"it_is": "a fluoride ion", "its_anions": [{"atom": "F", "its_metals_(and_how_many_O_each_has)": "Ga at 1.91 Å (4 O), Zn at 2.21 Å (4 O), Ga at 2.33 Å (4 O)", "Bader_charge_e": -0.8}]}, "end_over_the_start_eV": {"r²SCAN": -0.03, "HSE06": -0.04, "DD-PBE0": -0.06, "HISS": -0.07, "HSE06, relaxed": -0.05}, "barrier_eV": {"r²SCAN": 0.58, "HSE06": 0.53, "HSE06, relaxed": 0.53}, "barrier's_range_across_methods": {"eV": 0.11, "percent_of_their_mean": 22}, "zero-point_change_eV": 0.01, "other_saddles_that_slow_it": [{"over_r²SCAN's_highest_eV": {"r²SCAN": -0.02, "HSE06": 0.03, "DD-PBE0": 0.06, "HISS": 0.1}, "imaginary_wavenumber_cm⁻¹": 104, "zero-point_change_eV": -0.02, "prefactor_THz": {"100 °C": 71.0, "250 °C": 72.0, "400 °C": 73.0}}], "rates": {"100 °C": {"prefactor_THz": 9.8, "log10_of_the_rate_per_second": {"r²SCAN": 5.2, "HSE06": 5.7, "DD-PBE0": 5.8, "HISS": 6.1, "HSE06, relaxed": 5.7}, "range_in_decades": 1.0}, "250 °C": {"prefactor_THz": 12.0, "log10_of_the_rate_per_second": {"r²SCAN": 7.5, "HSE06": 7.8, "DD-PBE0": 7.9, "HISS": 8.2, "HSE06, relaxed": 7.8}, "range_in_decades": 0.8}, "400 °C": {"prefactor_THz": 12.0, "log10_of_the_rate_per_second": {"r²SCAN": 8.7, "HSE06": 9.0, "DD-PBE0": 9.1, "HISS": 9.3, "HSE06, relaxed": 9.0}, "range_in_decades": 0.6}}, "notes": ["Its rates count the other saddle given too, while the barrier and the prefactor beside them are those of r²SCAN's highest alone. A height over it is from single points at both saddles, as the search left them, with spin tested only at a narrow gap. Relaxed HSE06 takes HSE06's."]}], "barriers_of_the_other_hops_that_were_found,_in_r²SCAN_at_the_lower_cutoff_eV": [0.6, 1.4, 1.42, 1.55, 1.85], "notes": ["While its hops were searched, it settled 0.13 eV under the first search's lowest form, in r²SCAN, and they start from there.", "r²SCAN's search also met a minimum 0.35 eV under the start, with the defect 3.6 Å away and 10 of the atoms moved by over 0.5 Å."]}], "note_on_the_runs": "A run of rough relaxations has up to four, with the time of all and the steps of the longest.", "run_times": ["rough r²SCAN relaxations of a search, in our DFT code, 12 runs (175 atoms): 120 to 1,710 s each on 4 vCPUs (AMD EPYC, AMD EPYC 9755, Intel Xeon).", "rough r²SCAN bands, with their saddles and descents, in our DFT code, 28 runs (175 atoms): 292 to 5,736 s each on 4 vCPUs (AMD EPYC, AMD EPYC 9755, Intel Xeon).", "r²SCAN saddle search and single point, in our DFT code, 2 runs (175 atoms): 223 to 266 s each on 8 vCPUs (AMD EPYC, AMD EPYC 9755).", "single points in HSE06, DD-PBE0, HISS, with the search for lower states, in our DFT code, 4 runs (175 atoms): 39 to 54 s each on one H100.", "HSE06 saddle search and single point, in our DFT code, 2 runs (175 atoms): 28 to 30 s each on one H100.", "r²SCAN relaxation and single point, in our DFT code, 2 runs (175 atoms): 196 to 208 s each on 8 vCPUs (AMD EPYC, AMD EPYC 9755).", "HSE06 relaxation and single point, in our DFT code, 2 runs (175 atoms): 22 to 23 s each on one H100.", "the whole cell's rough r²SCAN force constants, by finite differences, in our DFT code, 4 runs (175 atoms): 212 to 227 s each on one H100.", "single points in r²SCAN, HSE06, DD-PBE0, HISS, with the search for lower states, in our DFT code, 2 runs (175 atoms): 49 to 69 s each on one H100."]}